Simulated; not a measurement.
{"property": "nucleation of a metal on a surface: a small cluster, flat against heaped", "metal": "Mg", "atoms": 3, "substrate": "Rh(111)", "series": ["Mg clusters on Rh(111), by the number of atoms", "Clusters of 3 atoms on Rh(111), by the metal", "Clusters of 3 Mg atoms, by the substrate"], "slab": "The slab was cut from the bulk crystal, and its lowest 32 atoms are held. Its cell has 64 atoms.", "method": "Plane-wave PAW DFT, with a dipole correction, a 3×3 k-mesh and 0.15 eV of Gaussian smearing, from which the energies are extrapolated to none. PBEsol (cutoff 420 eV) chose the structures. r²SCAN+rVV10 (450 eV) and RPBE (420 eV) relaxed those again wherever they give a value, with no wider search. Each of these has its own lattice constant. In the DFT code each final energy had a search for lower electronic states with collinear spins, which doesn't try every magnetic order. There is no spin–orbit, zero-point or thermal term, and no vibrations were calculated. The free atom is in each method's lowest state, which needn't be the real atom's.", "search": "The learned potentials PET-MAD-S v1.6.0 and PET-OMat-S v1.0.0 (with D3) relaxed 200 random, grown and altered starts, and any that split or came within 4.3 Å of its periodic image was dropped. PBEsol at 420 eV on a 2×2 k-mesh shifted off Γ began to relax 10 of their low structures, and went on with 6, of which 2 had the full settings. A potential also chose some of the relaxations' steps, but every structure here ends on DFT's own forces (at most 0.06 eV/Å, or 0.08 in the other relaxed methods).", "definitions": "A cluster is heaped if an atom sits on top of others, or stands over 1.2 Å above one and clearly further from the slab, so an upright one counts. Any other is called flat, and can be tilted, puckered or even three-dimensional. Either may be a saddle. One under which a bond of the slab has parted counts apart, as reacted. Reactions, alloying and defects weren't searched for. But for their difference, the energies are of the lower of flat and heaped, and a positive binding is a gain.", "known_errors": "This method missed our own marks against measurements. In r²SCAN+rVV10, dimers' binding on metals had a median error of 47% (0.09 eV; always guessing the measured median gives 34%), too strong in 6 of 14, with the right sign in 10 of 11 changes over 0.1 eV. Lone atoms' binding, nearly all on metals, had a median error of 26% (0.53 eV; always guessing the measured median gives 15%), too strong in 21 of 26, with the right sign in 48 of 62 changes over 0.1 eV. Whether the flat cluster of six is the lower gave the observed wetting in 50 of 59 pairs, and wrongly said 'wets' in 9 and 'does not wet' in 0, while guessing that metals alone are wetted gets 50. No nitride, silica or passivated face was among these. A search of twice the effort from another seed, on 25 random pairs of this sort, ended over 0.1 eV lower for 8 of 129 structures and as much higher for 1 (by at most 1.2 eV, or 11% of that one's binding against free atoms). It found 6 forms that the first hadn't, and missed 3. With a denser mesh (and a metal one layer thicker) or a wider sheet, the binding per atom of 12 clusters of four against free atoms moved by at most 0.09 eV (2%). Heaped less flat moved by at most 0.11 eV (10% of its mean size), but for one case whose new search missed the lowest heap, by 2.0 eV.", "doubts": ["Some of these results are doubtful; see the notes after them."], "energies_eV": {"binding per atom, against lone adatoms": {"PBEsol": -0.05, "r²SCAN+rVV10": -0.02, "RPBE": 0.01}, "binding of the last atom, against a lone adatom": {"PBEsol": -0.04, "r²SCAN+rVV10": 0.0, "RPBE": 0.06}, "energy per atom over the bulk metal": {"PBEsol": -0.97, "r²SCAN+rVV10": -1.0, "RPBE": -0.76}, "binding per atom, against free atoms": {"PBEsol": 2.69, "r²SCAN+rVV10": 2.81, "RPBE": 2.09}}, "agreement_on_the_sign": {"binding per atom, against lone adatoms": "too close to tell, as a value is within 0.04 eV of zero"}, "forms_not_found": {"heaped": "Of the heaped structures that PBEsol followed, 1 became flat and 1 fell apart."}, "structures_in_PBEsol": {"surface_cell_ang": [[10.69, 0.0], [5.35, 9.26]], "flat": {"shape": "planar", "raised_atoms": 0, "distances_between_neighbours_ang": [3.12, 3.12, 3.12], "each_atom's_nearest_in_the_slab_ang": ["Rh 2.52, Rh 2.66, Rh 2.67", "Rh 2.52, Rh 2.66, Rh 2.67", "Rh 2.52, Rh 2.66, Rh 2.66"], "heights_over_the_clean_slab's_highest_atom_but_H_ang": [2.12, 2.12, 2.12], "largest_move_of_a_slab_atom_but_H_ang": 0.07, "bader_charge_e": 3.33, "atoms'_Hirshfeld_moments_muB": [0.0, 0.0, 0.0], "moment_of_the_cell_muB": 0.0, "work_function_eV": 3.65, "binding_within_the_cluster_lifted_off_and_frozen_eV": 0.7, "binding_of_that_frozen_cluster_to_the_slab_eV": 7.37, "distance_to_its_periodic_image_ang": 7.6, "atoms_from_its_middle_ang": ["Mg 1.56 0.90 0.00", "Mg -0.01 -1.80 0.00", "Mg -1.56 0.90 0.00"], "nearest_slab_atoms_ang": ["Rh 2.73 1.58 -2.13", "Rh -2.73 1.58 -2.13", "Rh 0.00 -3.15 -2.13", "Rh -1.37 -0.79 -2.05", "Rh 0.00 1.58 -2.05", "Rh 1.36 -0.79 -2.05"]}}, "lone_adatom": {"binding_against_the_free_atom_eV": {"PBEsol": 2.74, "r²SCAN+rVV10": 2.83, "RPBE": 2.08}, "in_PBEsol": {"each_atom's_nearest_in_the_slab_ang": ["Rh 2.58, Rh 2.58, Rh 2.58"], "heights_over_the_clean_slab's_highest_atom_but_H_ang": [2.04], "largest_move_of_a_slab_atom_but_H_ang": 0.05, "bader_charge_e": 1.24, "atoms'_Hirshfeld_moments_muB": [0.0], "moment_of_the_cell_muB": 0.0, "work_function_eV": 4.27}}, "free_atom's_unpaired_electrons": {"PBEsol": 0.0, "r²SCAN+rVV10": 0.0, "RPBE": 0.0}, "bulk_metal_cohesive_energy_eV": {"PBEsol": 1.72, "r²SCAN+rVV10": 1.82, "RPBE": 1.33}, "clean_slab_in_PBEsol": {"work_function_eV": 5.29}, "other_runs": "Those of the lone adatom, the clean slab and the other references are in this pair's record of two atoms, and each smaller cluster's in its own.", "notes_on_the_results": {"doubts": ["The clean slab is magnetic in r²SCAN+rVV10, which may be an artefact, and the energies there include whatever of that magnetism the metal quenches."]}, "run_times": ["search for a cluster's structures on the learned potential PET-MAD-S v1.6.0 (67 atoms): 775 s on 8 vCPUs (AMD EPYC).", "search for a cluster's structures on the learned potential PET-OMat-S v1.0.0 (67 atoms): 348 s on 8 vCPUs (AMD EPYC).", "PBEsol points of a first look at a cluster (first steps chosen on PET-MAD-S v1.6.0, corrected to them), in the DFT code, 3 runs (67 atoms): 15 to 18 s each on one H100.", "PBEsol points of a first look at a cluster (first steps chosen on PET-OMat-S v1.0.0, corrected to them), in the DFT code, 7 runs (67 atoms): 15 to 19 s each on one H100.", "PBEsol points that relax a cluster (first steps chosen on PET-OMat-S v1.0.0, corrected to them), in the DFT code, 2 runs (67 atoms): 35 to 36 s each on one H100.", "PBEsol points that relax a cluster, with the search for lower states (first steps chosen on PET-MAD-S v1.6.0, corrected to them), in the DFT code (67 atoms): 28 s on one H100.", "PBEsol points that relax a cluster, with the search for lower states (first steps chosen on PET-OMat-S v1.0.0, corrected to them), in the DFT code (67 atoms): 28 s on one H100.", "r²SCAN+rVV10 points that relax a cluster, with the search for lower states (first steps chosen on PET-MAD-S v1.6.0, corrected to them), in the DFT code (67 atoms): 46 s on one H100.", "RPBE points that relax a cluster, with the search for lower states (first steps chosen on PET-MAD-S v1.6.0, corrected to them), in the DFT code (67 atoms): 28 s on one H100.", "PBEsol single points of a cluster lifted off its slab, with the search for lower states, in the DFT code (3 atoms): 8 s on one H100."]}